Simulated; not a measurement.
{"formula": "TeS", "space_group": "P1", "property": "surface energy and band edges", "of": {"face": "(0 1 -1)", "terminations": ["TeS, with S at 0.12 Å beneath it as cut", "S, with Te at 0.12 Å beneath it as cut"]}, "method": {"name": "r²SCAN+rVV10 on a slab, with HSE06 for the band edges that are marked so", "program": "dft", "known_error": "We haven't tested such a face's values against measurement."}, "notes": ["Layers, chains or molecules can stay where the learned potential left them, with forces under the limit, so the outer atoms' moves are unsure.", "The cut breaks 2.1 Te–S (2.50 Å) bonds per nm², for the two new faces together.", "The slab's two sides differ, so its energy and stress are their means, and any pair of numbers is in the order of the terminations.", "The slab is bare and stoichiometric. A learned potential (PET-OMat) chose its cut and starting positions, from which r²SCAN+rVV10 relaxed it, with its middle held. A reconstruction may have been missed.", "The remaining notes are on the crystal's structure and ground state.", "Without spin–orbit coupling, a narrow gap in r²SCAN+rVV10 of a compound of Sb, Te, Hg or Tl can be too wide as well as too narrow.", "With spin–orbit coupling a gap in r²SCAN+rVV10 is usually too narrow, so it needn't be nearer the real one than the gap without."], "caution": "Some of these results are doubtful; see the notes after them.", "values": {"mean_surface_energy_J_per_m2": 0.37, "ionisation_energy_eV": null, "electron_affinity_eV": null, "mean_tensile_surface_stress_averaged_over_directions_N_per_m": 0.1, "outer_atoms_move_out_from_slab_middle_A": [{"S": {"least": -0.07, "greatest": 0.09}, "Te": {"least": -0.35, "greatest": 0.31}}, {"S": 0.23}]}, "structure": {"cell": {"a": 4.274, "b": 4.384, "c": 10.332, "alpha": 89.4, "beta": 89.12, "gamma": 62.41}, "sites": [["Te", "1a", 0, 0, 0], ["Te", "1a", 0.0013, 1.0016, 0.524], ["Te", "1a", 0.7335, 0.7283, 0.3352], ["S", "1a", 0.5356, 0.1928, 0.1678], ["S", "1a", 0.5262, 0.2045, 0.6948], ["S", "1a", 0.725, 0.8136, 0.8319]], "relaxed_in": "r²SCAN+rVV10", "starting_structure": "a guess, made by putting other elements into another crystal's structure, and relaxing or resizing it with learned potentials", "slab": {"atoms": 72, "thickness_A": 21.8, "surface_cell": {"a": 8.55, "b": 11.25, "gamma": 79.3}}}, "ground_state": {"method": "r²SCAN+rVV10", "program": "dft", "energy_above_hull_meV_per_atom": 38, "magnetic_order": "none"}, "notes_on_the_results": {"notes": ["Once relaxed, the slab seems to have an electric field inside, which tilts its levels from one face to the other. So its levels are unreliable, and aren't given as values.", "Relaxing forms new Te–S bonds of 2.46 Å in place of severed ones, and doubles the face's cell.", "It moves S atoms by up to 2.5 Å, so the values are of a face that has rearranged, and may no longer end as it was cut.", "The slab has a gap of at most 0.2 eV, because its faces have states of their own or charge passes between them. Moments or a larger reconstruction could widen the gap and lower the energy.", "The values leave out spin–orbit coupling, which takes the crystal's gap from 1.01 to 0.88 eV, and can move both band edges.", "Another cut of this face, which the learned potential puts about as low or lower, wasn't calculated to the end or failed a check."]}, "run_times": {"this_property": ["The learned potential PET-OMat, first guess at the structure, which DFT may not use (6 atoms): 12 s on 4 vCPUs (AMD EPYC).", "The learned potential PET-OMat, screening and relaxations of candidate slabs, 5 runs (at most 128 atoms): from 63 s (1 face) to 4.9 min (14 faces) on 16 vCPUs (AMD EPYC), summing to 12 min.", "r²SCAN+rVV10 single point, 27 runs: from 11 s (12 atoms, 120 k-points) to 3.0 min (72 atoms, 35 k-points, cell with vacuum) on 16 vCPUs, summing to 32 min.", "r²SCAN+rVV10 single point, 5 runs: from 12 s (6 atoms, 70 k-points) to 19 s (12 atoms, 42 k-points) on 4 vCPUs (AMD EPYC), summing to 75 s.", "r²SCAN+rVV10 relaxation in a fixed cell, 4 runs (cell with vacuum): from 59 s (48 atoms, 4 k-points, 8 steps) to 2.2 min (72 atoms, 6 k-points, 8 steps) on 16 vCPUs (AMD EPYC), summing to 6.4 min.", "r²SCAN+rVV10 single point with band energies, 2 runs (72 atoms, 12 k-points, bands at 17 k-points, cell with vacuum): 2.8 to 3.4 min each on 16 vCPUs (AMD EPYC).", "r²SCAN+rVV10 single point with band energies, 2 runs (6 atoms, bands at 1 k-point): 10 s (50 k-points) and 18 s (96 k-points) on 4 vCPUs.", "HSE06 single point with band energies (6 atoms, 96 k-points, bands at 7 k-points): 35 s on 16 vCPUs (AMD EPYC).", "HSE06 single point, 2 runs (48 atoms, 4 k-points, cell with vacuum): 97 s to 1.8 min each on 16 vCPUs (AMD EPYC).", "Together these used 16 vCPU-hours.", "These runs were for 7 cuts of its faces together."]}}